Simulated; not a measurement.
{"reaction": "Ti(OH)Br3 + H2O → Ti(OH)2Br2 + HBr", "what": "Protolysis in the gas: the OH of H2O takes the place of Br on Ti, and that leaves with its H.", "about": "One reaction of two uncharged molecules in the gas. The first is a precursor for atomic layer or chemical vapour deposition, a fragment of one or the product of its earlier exchanges, and the other a co-reactant, etchant, by-product or radical that it may meet. Such reactions run where doses overlap, and are only analogues of those on a surface. The reaction was listed by rule, so the same pair may react faster in another way, and its molecules may never have been made. Each is taken as a monomer, though some, such as BH3 and many of Al's, dimerise. Formulas show which atoms are joined, and no multiple bonds.", "method": {"program": "PySCF 2.15.1, in Gaussian basis sets with density fitting. Elements beyond Kr have scalar-relativistic core potentials, and lighter ones no relativity.", "search": "The learned potential OrbMol-v2 searched each molecule's shapes, conformers and spins. It sought the path from random guesses with the bonds half made, and by drawing the free molecules together, and followed each saddle down on both sides. Isomers of one complex are taken to interconvert freely.", "structures": "The lowest few forms of each molecule and the lowest path's saddles were relaxed in ωB97X-D3(BJ), in def2-TZVP with def2-SVP on C and H. So were that path's intermediates, and the reactants' complex and the deepest one where the potential binds them by over 34 kJ/mol, in one whole spin. That functional also gave the harmonic vibrations (by finite differences), the dipoles, the Mayer bond orders and the Hirshfeld charges, whose free atoms are spherical, spin-restricted Hartree–Fock ones.", "energies": "Single points on those structures in def2-TZVPD, with no counterpoise correction. ωB97M-V is the main method, and each molecule has the spin that is lowest in it. Open shells are unrestricted, and so is a singlet saddle, pair's complex or molecule with a partly filled d shell, where ωB97X-D3(BJ) finds that lower. Those states were tested for stability only in that functional, from which the others start. The d⁰ molecules of Cr, Ru and Os were tested too, unless a doubt says otherwise, but are taken as open shells only where all four functionals prefer that by 8 kJ/mol or more, since exact exchange favours it. Other singlet molecules are restricted and untested. r²SCAN has no exact exchange, and usually puts barriers too low. Spin–orbit coupling is left out, but for the levels of free O, OH and halogen atoms, which are from separate first-order PBE0 runs in our DFT code.", "CCSD(T)": "On restricted Hartree–Fock orbitals with a frozen core, in def2-TZVPP, plus MP2's change on going to def2-QZVPP. It isn't extrapolated to a complete basis. Transition metals' outer s and p shells, and the d shells of Ga to Br and In to I, are correlated in these valence bases with no counterpoise correction, which overbinds their saddles and complexes (by up to 26 kJ/mol, or 39%, in a few tests in MP2).", "thermal_terms": "Ideal gases at 1 bar, of rigid rotors with unscaled harmonic vibrations, each in one conformer. The entropy of modes under about 100 cm⁻¹ is damped by Grimme's formula. All the methods share these terms.", "rates": "Transition-state theory from the free reactants over each saddle, with Eckart's tunnelling. That is in series with their meeting, as hard spheres 5 Å across, and with the products' parting, by detailed balance with such a meeting (or for a single product, with its falling apart at kT/h). They're forward rates, in the limit of high pressure, with any complex in a steady state. An error of 10 kJ/mol changes one eightfold at 300 °C. The shared entropies' error can be tenfold too, and isn't in the spread."}, "known_errors": ["Against measurements on small molecules, ωB97M-V missed three of our five marks. Its reaction enthalpies are off by 7 kJ/mol on average (8%) in 27 cases with no transition metal, which passed, and by 20 (24%) in 14 with one, which missed. Its 16 rates of abstraction are off threefold on average, which passed. Its 12 other rates are off twentyfold, and their changes between like cases by 106%, which missed. The worst are its only two of transition metals: Ti(NMe2)4 with NH3 is ten million times too slow, for no known reason, and Fe(CO)4 with H2, which changes spin, 20,000 times too fast. Its 20 activation energies are off by 7 kJ/mol (42%), which missed. In that order CCSD(T), which lacks that Ti case, is off by 6%, 16%, elevenfold, eightfold and 21%. Four more cases have no calculated rate. Nearly all the rates are of silanes and germanes, and none is of Mo, W, Ru, Rh or Ir, nor of an exchange between centres, a silylation, an addition to an oxo or a transfer of O.", "In 47 random cases with a rate, most of them small, a separate search from other random starts gave one over ten times higher in 1 (2%), by 300,000 times, and over ten times lower in 2.", "DFT refines only the potential's lowest saddle for a stage, unless that fails. "], "molecules": {"Ti(OH)Br3": {"spin": "singlet", "reacting_bonds": ["Ti–Br 2.32 Å, order 1.15"], "dipole_D": 2.53, "symmetry_number": 1}, "H2O": {"spin": "singlet", "reacting_bonds": ["H–O 0.96 Å, order 1.00"], "dipole_D": 2.05, "symmetry_number": 2}, "Ti(OH)2Br2": {"spin": "singlet", "reacting_bonds": ["Ti–O 1.77 Å, order 1.17"], "dipole_D": 0.85, "symmetry_number": 2}, "HBr": {"spin": "singlet", "reacting_bonds": ["H–Br 1.42 Å, order 0.99"], "dipole_D": 0.95, "symmetry_number": 1}}, "reaction_enthalpy_at_298_K_kJ_mol": {"ωB97M-V": 6.9, "PW6B95-D3(BJ)": 17.4, "PBE0-D3(BJ)": 17.2, "r²SCAN-D4": 13.9, "CCSD(T)": 18.8, "range": "11.9 kJ/mol, 80% of their mean size", "signs": "agree"}, "of_which_zero_point_kJ_mol": -7.5, "reaction_entropy_at_298_K_J_mol_K": -11.5, "ωB97M-V_reaction_free_energy_at_1_bar_kJ_mol": {"100 °C": 10.6, "200 °C": 10.8, "300 °C": 10.7, "400 °C": 10.4}, "paths": [{"whole_spin": "singlet", "tries": 240, "path": "The lowest found. A lower one may exist.", "stages": [{"saddle_between": "the reactants' complex and the products' complex, by descents in DFT", "imaginary_mode_cm-1": "802i", "enthalpy_over_the_free_reactants_at_298_K_kJ_mol": {"ωB97M-V": 32.4, "PW6B95-D3(BJ)": 36.9, "PBE0-D3(BJ)": 28.7, "r²SCAN-D4": 21.6, "CCSD(T)": 38.8, "range": "17.2 kJ/mol, 54% of their mean size", "signs": "agree"}, "of_which_zero_point_kJ_mol": -6.6, "entropy_at_298_K_J_mol_K": -153.2, "parting": ["Ti–Br 3.01 Å, order 0.36", "H–O 1.30 Å, order 0.30"], "forming": ["Ti–O 1.90 Å, order 0.77", "H–Br 1.61 Å, order 0.62"], "charge_on_the_first_reactants_atoms_e": -0.06, "structure_Å": "Ti 0.00 0.00 0.00; Br -1.82 -1.24 0.75; Br 2.65 0.76 -1.20; Br -0.97 1.76 -1.17; O 0.83 0.52 1.46; H 1.72 0.88 1.50; O 0.82 -1.34 -1.06; H 0.48 -2.15 -1.46; H 1.86 -0.63 -1.38"}], "lowest_complexes_found": [{"what": "the reactants' complex", "enthalpy_over_the_free_reactants_at_298_K_kJ_mol": {"ωB97M-V": -37.2, "PW6B95-D3(BJ)": -33.6, "PBE0-D3(BJ)": -33.6, "r²SCAN-D4": -35.8, "range": "3.6 kJ/mol, 10% of their mean size", "signs": "agree"}, "entropy_at_298_K_J_mol_K": -140.6, "parting": ["Ti–Br 2.40 Å, order 0.98", "H–O 0.97 Å, order 0.95"], "forming": ["Ti–O 2.26 Å, order 0.38", "H–Br 2.61 Å, order 0.03"], "charge_on_the_first_reactants_atoms_e": -0.18}]}], "rates": {"°C": [100, 200, 300, 400], "log10_rate_constant_cm3_per_molecule_and_s": {"ωB97M-V": [-18.8, -17.7, -17.0, -16.4], "PW6B95-D3(BJ)": [-19.4, -18.2, -17.4, -16.7], "PBE0-D3(BJ)": [-18.3, -17.3, -16.6, -16.1], "r²SCAN-D4": [-17.3, -16.5, -16.0, -15.5], "CCSD(T)": [-19.7, -18.4, -17.5, -16.9], "range": [2.4, 1.9, 1.5, 1.4]}, "ωB97M-V_log10_chance_per_collision": [-9.5, -8.5, -7.8, -7.2], "ωB97M-V_limited_at_300_°C_by": "a saddle", "ωB97M-V_tunnelling_factor_at_the_highest_saddle": [1.6, 1.3, 1.2, 1.2]}, "run_times": ["search over shapes, conformers and spins, with the learned potential OrbMol-v2, 4 runs (2 to 7 atoms): 13 to 33 s each on 4 vCPUs (AMD EPYC, Intel Xeon).", "ωB97X-D3(BJ) relaxations and vibrations, and single points in four functionals, in PySCF, 2 runs (6 to 7 atoms): 806 to 1,019 s each on 8 vCPUs (AMD EPYC).", "ωB97X-D3(BJ) relaxations and vibrations, and single points in four functionals, in PySCF, 2 runs (2 to 3 atoms): 10 to 18 s each on 4 vCPUs (AMD EPYC).", "search for a reaction's path, with the learned potential OrbMol-v2, 2 runs (9 atoms): 184 to 244 s each on 16 vCPUs (AMD EPYC).", "ωB97X-D3(BJ) saddle search and vibrations, and single points in four functionals, in PySCF (9 atoms): 4,949 s on 8 vCPUs (AMD EPYC).", "ωB97X-D3(BJ) relaxation of a complex, its vibrations, and single points in four functionals, in PySCF (9 atoms): 903 s on 8 vCPUs (AMD EPYC).", "CCSD(T) in a triple-zeta basis, and MP2 in that and a quadruple-zeta one, in PySCF, 3 runs (6 to 9 atoms): 667 to 3,331 s each on 16 vCPUs (AMD EPYC).", "CCSD(T) in a triple-zeta basis, and MP2 in that and a quadruple-zeta one, in PySCF, 2 runs (2 to 3 atoms): 5 to 6 s each on 4 vCPUs (AMD EPYC)."]}